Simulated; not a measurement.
{"film": "amorphous In–Ga–Zn oxide (In:Ga:Zn = 3:2:1)", "defect": "an oxygen vacancy", "series": "Oxygen vacancies in amorphous In–Ga–Zn oxide (In:Ga:Zn = 3:2:1), from site to site", "method": "Plane-wave PAW DFT in our DFT code, at the one k-point (¼, ¼, ¼) and at the film's own fixed lattice. r²SCAN found the structures, with the middle of a smooth cutoff at 330 eV in the searches and then at 540 eV. HSE06, DD-PBE0 and HISS are single points at those structures, at 510 eV. DD-PBE0 has 1/ε∞ = 0.267 of exact exchange, by the film's calculated ε∞, and HISS is a double range-separated hybrid. An even number of electrons was relaxed without spin, and then tested for a lower magnetic state in r²SCAN, but in the hybrids only at saddles with a narrow gap. \"HSE06, relaxed\" is no single point, but has each structure converged again in HSE06. At each charge DFT relaxed starting structures about the site, and for a full shell that stayed there a learned potential proposed more. The lowest form at the site was taken, which needn't be the lowest in the cell. Where hops were searched, it then settled, step by step, into any lower minimum that it reaches with its electrons kept, either over less than 0.2 eV or, if that minimum is no hop away, by a way no higher than its lowest hop. Values are for the settled form unless they say otherwise. A vacancy lies at that O site of the perfect film which is left over when all O are matched to those by the least movement, so it can move while trapped electrons stay on some of the same metals. An ionised one often settles at another site, and its main level then includes that move. Annealing, which wasn't done, would let an ionised one find lower sites and the glass close up further about it, and so raise its levels. A hop moves an O or H by over 1.5 Å to another site, or changes what an H is bonded to. It keeps any trapped electrons at every minimum and saddle on its way, and in r²SCAN has a barrier back of at least 0.15 eV. Its barrier is r²SCAN's highest saddle over the start, with no zero-point energy or correction for images. Where it has several, those within 0.1 eV of that one were tested too, and some lower ones, as where its prefactor is large. Its rate adds the waiting time over any of them that lengthens the wait by a quarter or more in some method. An untested one may still be the slowest. A rate is along that one way, and counts no time in any minimum but the start. A hop's end may fall further. A single hop may be undone, so these aren't the activation energies of diffusion. Climbing-image nudged elastic bands (NEBs) ran towards the likeliest neighbouring minima. A saddle was sought at each hump, and any that converged was relaxed down both sides, until saddles, or NEBs with no hump, joined the two ends, or a few rounds had run. The lowest hops found are given, with each sort of end in turn. Rates are from harmonic transition-state theory with quantum modes and no thermal expansion, times Skodje and Truhlar's tunnelling factor for a parabolic barrier. A prefactor is one saddle's rate divided by exp(−barrier/kT), so it includes the zero-point energy, which the barrier leaves out. Every method's rate has r²SCAN's prefactor, in which any other mode within 15 cm⁻¹ of zero counts as 15. The modes are the whole cell's, at the lower cutoff. Structures and charges are r²SCAN's. In, Ga and Zn count as bonded to O within 2.65, 2.35 and 2.5 Å, and to H within 2.45, 2.2 and 2.25. A bond to O is broken or made if it passes that by 0.15 Å on both sides. Coordinates are in Å from the O, the vacant site, the H or the middle of two H.", "film's_making": "The film is modelled by 8 cubic, periodic and stoichiometric cells of 174 atoms, with no surface and no hydrogen of their own. A learned potential cooled each from a melt, at 10 K/ps from 1,900 to 700 K, at no pressure. r²SCAN relaxed the cells to zero pressure, though a cube keeps a shear stress of about 1 GPa, and aged them: it put a vacancy (neutral, and +2) or a proton at each O, or a hydride beside each metal atom, relaxed, undid that and relaxed again, and kept any form that was over 0.04 eV lower with no O–O or metal–metal bond. A wider search can still find lower ones. A sputtered or ALD film isn't made so, and its structure may differ.", "known_errors": "At 34 sites r²SCAN's search was repeated with twice the effort and another seed. Of their 50 lowest barriers, 37 stayed within 0.05 eV. The rest moved by a median of 24%, and three several-fold, mostly as the defect began in another form. At the full cutoff and with opposite finite differences, 12 hops' r²SCAN prefactors moved by 0.08 of a decade (root mean square; 20%), but the harmonic approximation itself wasn't tested. Converged again in cells eight times as large, in r²SCAN at the lower cutoff, 61 barriers moved by 0.10 eV (root mean square; 12% of their mean), and most where the defect rearranges the film widely. Nine more had saddles whose filled level lay over r²SCAN's conduction edge or within 0.3 eV of it, and at least four of those ionised. Even with their electrons kept at the defect, the nine fell by 25% on average (17% in HSE06 at those structures), and two by over 75%. At the same structures, 31 r²SCAN barriers differed in VASP by 0.05 eV (root mean square; 6%). Against the RPA at the same structures, 36 barriers of defects with H were on average 12% lower in r²SCAN, and 7 to 8% in HSE06 and DD-PBE0, while HISS's scattered by 12%. For 24 of bare vacancies, the root mean square difference was 5% in HSE06 and DD-PBE0, 10% in r²SCAN and 14% in HISS. ", "lab_check": "We found no measured barrier or rate that is known to be this defect's, so these values are unchecked. Models of films' anneals and transistors' drift that were built on like calculations have missed their tests against measurements.", "cell": {"atoms": "In36 Ga24 Zn12 O102", "side_Å": 13.07, "film's_density_g/cm³": 6.15}, "site": "cell 7, site 78 (InGaZn), an O that was chosen at random, apart from its cell's others", "charges": [{"charge": "+2", "start": {"vacant_O_site_in_the_perfect_film": {"its_metals_(and_how_many_O_each_has)": "Ga at 1.82 Å (4 O), Zn at 1.99 Å (4 O), In at 2.23 Å (5 O)", "Bader_charge_e": -1.3, "electron's_potential_energy_over_the_mean_at_O_eV": 0.33}}, "search": "11 relaxations at neighbouring places, 21 NEBs and 19 saddles", "hops": [{"hop": "the vacancy moves", "saddles_on_the_way": 1, "film's_change": {"furthest_move": "O by 2.33 Å", "move_over_0.5_Å": "6 O, 1 Ga, 1 Zn and 1 In", "bonds_broken": "4 In–O and 1 Ga–O", "bonds_made": "3 In–O and 1 Ga–O"}, "saddle": {"its_unstable_mode_moves_most": "O", "moving_O's_metals": "Zn at 1.89 Å (4 O), Zn at 2.03 Å (4 O), In at 2.33 Å (5 O)", "atoms_within_3.5_Å_of_the_moving_O_xyz": "O 0.00 0.00 0.00; Zn -0.61 -0.64 -1.67; Zn -0.10 2.01 -0.25; In 2.26 0.46 0.38; Ga -1.49 -1.15 1.88; O 1.11 1.99 1.38; O -0.08 -0.63 2.85; O -1.49 0.84 -2.56; Zn 0.06 1.31 2.86; O -1.76 -2.28 -1.54; O 2.67 -1.16 1.61; O -1.21 -2.84 1.35; O 0.53 -1.67 -2.99; O 3.21 -0.66 -1.17; O 0.62 2.91 -1.84; O -1.77 3.00 -0.27", "imaginary_wavenumber_cm⁻¹": 133}, "end": {"metals_about_the_emptied_site": "In2Zn2"}, "end_over_the_start_eV": {"r²SCAN": -0.31, "HSE06": -0.41, "DD-PBE0": -0.42, "HISS": -0.54, "HSE06, relaxed": -0.44}, "barrier_eV": {"r²SCAN": 0.56, "HSE06": 0.51, "DD-PBE0": 0.51, "HISS": 0.45, "HSE06, relaxed": 0.47}, "barrier's_range_across_methods": {"eV": 0.11, "percent_of_their_mean": 22}, "zero-point_change_eV": 0.02, "rates": {"100 °C": {"prefactor_THz": 2.3, "log10_of_the_rate_per_second": {"r²SCAN": 4.8, "HSE06": 5.5, "DD-PBE0": 5.5, "HISS": 6.3, "HSE06, relaxed": 6.1}, "range_in_decades": 1.5}, "250 °C": {"prefactor_THz": 2.7, "log10_of_the_rate_per_second": {"r²SCAN": 7.1, "HSE06": 7.5, "DD-PBE0": 7.5, "HISS": 8.1, "HSE06, relaxed": 7.9}, "range_in_decades": 1.1}, "400 °C": {"prefactor_THz": 2.9, "log10_of_the_rate_per_second": {"r²SCAN": 8.3, "HSE06": 8.6, "DD-PBE0": 8.7, "HISS": 9.1, "HSE06, relaxed": 9.0}, "range_in_decades": 0.8}}}, {"hop": "the vacancy moves", "saddles_on_the_way": 2, "at_the_highest": "a rearrangement on the way", "film's_change": {"furthest_move": "O by 2.08 Å", "move_over_0.5_Å": "6 O, 1 Ga and 1 Zn", "bonds_broken": "3 In–O, 1 Ga–O and 1 Zn–O", "bonds_made": "1 In–O, 1 Ga–O and 2 Zn–O"}, "saddle": {"its_unstable_mode_moves_most": "O", "moving_O's_metals": "Ga at 1.88 Å (4 O), Zn at 2.04 Å (4 O), In at 2.26 Å (6 O)", "atoms_within_3.5_Å_of_the_moving_O_xyz": "O 0.00 0.00 0.00; Ga -1.87 0.01 0.17; Zn 1.98 -0.31 0.38; In 0.19 2.19 -0.53; Ga 0.14 -2.54 -0.38; O -2.08 1.77 -0.43; O 1.74 -2.25 0.37; O -2.11 0.04 2.00; In -0.18 0.21 2.91; O 1.93 0.21 2.28; O 0.23 1.51 -2.70; O -2.86 -1.07 -0.85; O -1.27 -2.89 0.69; O 3.03 0.37 -1.08; Zn 2.02 0.75 -2.76", "imaginary_wavenumber_cm⁻¹": 98}, "end": {"metals_about_the_emptied_site": "Ga2Zn"}, "end_over_the_start_eV": {"r²SCAN": 0.47, "HSE06": 0.41, "DD-PBE0": 0.41, "HISS": 0.41, "HSE06, relaxed": 0.4}, "barrier_eV": {"r²SCAN": 0.65, "HSE06": 0.6, "DD-PBE0": 0.59, "HISS": 0.58, "HSE06, relaxed": 0.6}, "barrier's_range_across_methods": {"eV": 0.07, "percent_of_their_mean": 12}, "zero-point_change_eV": 0.0, "other_saddles_that_slow_it": [{"over_r²SCAN's_highest_eV": {"r²SCAN": -0.03, "HSE06": -0.08, "DD-PBE0": -0.1, "HISS": -0.2}, "imaginary_wavenumber_cm⁻¹": 92, "zero-point_change_eV": 0.04, "prefactor_THz": {"100 °C": 0.57, "250 °C": 0.74, "400 °C": 0.83}}], "rates": {"100 °C": {"prefactor_THz": 3.4, "log10_of_the_rate_per_second": {"r²SCAN": 3.2, "HSE06": 4.3, "DD-PBE0": 4.4, "HISS": 4.7, "HSE06, relaxed": 4.3}, "range_in_decades": 1.5}, "250 °C": {"prefactor_THz": 3.5, "log10_of_the_rate_per_second": {"r²SCAN": 5.7, "HSE06": 6.5, "DD-PBE0": 6.6, "HISS": 6.9, "HSE06, relaxed": 6.5}, "range_in_decades": 1.2}, "400 °C": {"prefactor_THz": 3.6, "log10_of_the_rate_per_second": {"r²SCAN": 7.1, "HSE06": 7.8, "DD-PBE0": 7.8, "HISS": 8.1, "HSE06, relaxed": 7.8}, "range_in_decades": 1.0}}, "notes": ["Its rates count the other saddle given too, while the barrier and the prefactor beside them are those of r²SCAN's highest alone. A height over it is from single points at both saddles, as the search left them, with spin tested only at a narrow gap. Relaxed HSE06 takes HSE06's."]}, {"hop": "the vacancy moves", "saddles_on_the_way": 4, "at_the_highest": "a rearrangement on the way", "film's_change": {"furthest_move": "O by 3.50 Å", "move_over_0.5_Å": "7 O, 2 Ga, 1 Zn and 2 In", "bonds_broken": "8 In–O, 2 Ga–O and 2 Zn–O", "bonds_made": "5 In–O, 2 Ga–O and 2 Zn–O"}, "saddle": {"its_unstable_mode_moves_most": "O", "moving_O's_metals": "Ga at 1.81 Å (4 O), In at 2.13 Å (5 O)", "atoms_within_3.5_Å_of_the_moving_O_xyz": "O 0.00 0.00 0.00; Ga 0.58 -1.29 1.13; In -0.48 1.37 -1.56; Ga -1.44 0.87 2.12; O -0.81 -1.06 2.42; O -2.15 -0.11 -1.93; Zn 1.81 -0.86 -2.12; O 0.87 2.82 -0.66; O 2.22 -0.85 1.90; In -1.35 -2.13 -1.75; O -2.95 0.38 1.28; O 0.71 -2.48 -1.97; O 0.76 0.53 -3.13; O -1.81 -2.75 0.17; O -1.06 2.65 1.66; O 1.02 -3.05 0.89; Zn 2.59 0.97 2.09", "imaginary_wavenumber_cm⁻¹": 144}, "end": {"metals_about_the_emptied_site": "In2GaZn"}, "end_over_the_start_eV": {"r²SCAN": 0.57, "HSE06": 0.62, "DD-PBE0": 0.64, "HISS": 0.76, "HSE06, relaxed": 0.58}, "barrier_eV": {"r²SCAN": 0.89, "HSE06": 0.94, "DD-PBE0": 0.96, "HISS": 1.09, "HSE06, relaxed": 0.9}, "barrier's_range_across_methods": {"eV": 0.2, "percent_of_their_mean": 21}, "zero-point_change_eV": -0.04, "rates": {"100 °C": {"prefactor_THz": 150.0, "log10_of_the_rate_per_second": {"r²SCAN": 2.1, "HSE06": 1.5, "DD-PBE0": 1.2, "HISS": -0.6, "HSE06, relaxed": 2.0}, "range_in_decades": 2.7}, "250 °C": {"prefactor_THz": 140.0, "log10_of_the_rate_per_second": {"r²SCAN": 5.5, "HSE06": 5.1, "DD-PBE0": 4.9, "HISS": 3.6, "HSE06, relaxed": 5.4}, "range_in_decades": 1.9}, "400 °C": {"prefactor_THz": 130.0, "log10_of_the_rate_per_second": {"r²SCAN": 7.4, "HSE06": 7.1, "DD-PBE0": 6.9, "HISS": 5.9, "HSE06, relaxed": 7.3}, "range_in_decades": 1.5}}}]}, {"charge": "0", "start": {"vacant_O_site_in_the_perfect_film": {"its_metals_(and_how_many_O_each_has)": "Ga at 1.82 Å (4 O), Zn at 1.99 Å (4 O), In at 2.23 Å (5 O)", "Bader_charge_e": -1.3, "electron's_potential_energy_over_the_mean_at_O_eV": 0.33}, "trapped_electrons": {"of_the_highest_filled_level": "Ga with 3 O has 23% (and gains 0.72 e), Zn with 3 O has 19% (and gains 0.44 e)", "closest_of_those_metals": "Ga–Zn at 2.53 Å, against 3.23 in the perfect film"}}, "search": "12 relaxations at neighbouring places, 20 NEBs and 20 saddles", "ionising": "It can give electrons to the conduction band. In r²SCAN the lowest such way found has its top 0.46 eV over the start. That is only an upper bound, and has no rate, since the band lies well over its true edge at this k-point. That way is lower than any hop that was found at this charge, so in r²SCAN it would probably ionise first.", "hops": [{"hop": "the vacancy moves", "saddles_on_the_way": 2, "film's_change": {"furthest_move": "O by 1.66 Å", "move_over_0.5_Å": "2 O, 1 Zn and 1 Ga", "bonds_broken": "2 In–O", "bonds_made": "2 In–O, 1 Ga–O and 1 Zn–O"}, "saddle": {"its_unstable_mode_moves_most": "O", "moving_O's_metals": "Ga at 1.80 Å (3 O), Ga at 2.05 Å (5 O), In at 2.21 Å (5 O)", "atoms_within_3.5_Å_of_the_moving_O_xyz": "O 0.00 0.00 0.00; Ga 1.53 -0.86 -0.40; Ga -0.48 1.99 -0.09; In -1.98 -0.69 -0.72; O -1.95 1.38 -1.02; In 0.73 -1.35 2.19; O 1.42 2.45 0.14; O -0.80 2.15 1.74; O -0.94 -1.89 -2.01; O 3.16 -0.08 -0.33; O 1.92 -2.44 -1.17; O 1.84 0.22 2.96", "imaginary_wavenumber_cm⁻¹": 180}, "end": {"trapped_electrons": {"of_the_highest_filled_level": "In with 3 O has 22% (and gains 0.71 e), Ga with 3 O has 15% (and gains 0.44 e)", "closest_of_those_metals": "In–Ga at 2.61 Å, against 3.31 in the perfect film"}, "metals_about_the_emptied_site": "In2Ga"}, "end_over_the_start_eV": {"r²SCAN": 0.65, "HSE06": 0.78, "DD-PBE0": 0.8, "HISS": 1.01}, "barrier_eV": {"r²SCAN": 1.27, "HSE06": 1.56, "DD-PBE0": 1.68, "HISS": 2.06, "HSE06, relaxed": 1.59}, "barrier's_range_across_methods": {"eV": 0.79, "percent_of_their_mean": 48}, "zero-point_change_eV": -0.08, "rates": {"100 °C": {"prefactor_THz": 870.0, "log10_of_the_rate_per_second": {"DD-PBE0": -7.8}}, "250 °C": {"prefactor_THz": 660.0, "log10_of_the_rate_per_second": {"DD-PBE0": -1.4}}, "400 °C": {"prefactor_THz": 590.0, "log10_of_the_rate_per_second": {"DD-PBE0": 2.2}}}, "notes": ["At the saddle, in r²SCAN, HSE06, HISS and relaxed HSE06, the highest filled level lies over the conduction edge or within 0.3 eV of it, so in a larger cell the band may take its electrons.", "At the saddle, in HISS, two electrons are unpaired, though the structure was found without spin.", "At the saddle, the program warns of gap_may_close in HISS.", "At the end, relaxing in HSE06 led to another structure, with a move of 0.5 Å, so that has no value."]}]}], "note_on_the_runs": "A run of rough relaxations has up to four, with the time of all and the steps of the longest.", "run_times": ["rough r²SCAN relaxations of a search, in our DFT code, 6 runs (173 atoms): 422 to 701 s each on 4 vCPUs (AMD EPYC).", "rough r²SCAN bands, with their saddles and descents, in our DFT code, 37 runs (173 atoms): 146 to 2,832 s each on 4 vCPUs (AMD EPYC, Intel Xeon).", "r²SCAN saddle search and single point, in our DFT code, 5 runs (173 atoms): 249 to 687 s each on 8 vCPUs (AMD EPYC, Intel Xeon).", "single points in HSE06, DD-PBE0, HISS, with the search for lower states, in our DFT code, 8 runs (173 atoms): 42 to 245 s each on one H100.", "HSE06 saddle search and single point, in our DFT code, 4 runs (173 atoms): 32 to 37 s each on one H100.", "r²SCAN relaxation and single point, in our DFT code, 4 runs (173 atoms): 168 to 397 s each on 8 vCPUs (AMD EPYC, Intel Xeon).", "HSE06 relaxation and single point, in our DFT code, 4 runs (173 atoms): 26 to 38 s each on one H100.", "the whole cell's rough r²SCAN force constants, by finite differences, in our DFT code, 7 runs (173 atoms): 205 to 262 s each on one H100.", "rough r²SCAN bands, with their saddles and descents, in our DFT code, 4 runs (173 atoms): 386 to 507 s each on 8 vCPUs (AMD EPYC, Intel Xeon).", "single points in r²SCAN, HSE06, DD-PBE0, HISS, with the search for lower states, in our DFT code, 2 runs (173 atoms): 40 to 41 s each on one H100."]}